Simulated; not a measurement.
{"series": "Wet etching by HF₂⁻, with 3 further water molecules: Ge–OGe(OH)₃, with OH or F on the centre", "what_changes": "the number of F groups on the centre", "about": "These values are gathered from the members' own records, and the series may have further members that aren't given here. A pair of members is compared in the methods that have both. The methods disagree on it if two put it in opposite orders, each by more than any stated margin, and it's otherwise too close to tell if one is within that margin. Signs are counted likewise. A percentage is null where the mean size is within the margin. Agreement between methods doesn't show that they're right.", "quantities": [{"quantity": "the free-energy barrier at 25 °C, in kJ/mol, as the largest rise from the separate reactants, their complex or an intermediate", "methods_and_checks": ["Each cluster is a free molecule, whose name gives the bond that breaks after a dash, or as atoms 1 and 2 of its SMILES, and one step's rate isn't a film's etch rate. The functionals' values are def2-TZVPD single points by PySCF 2.15.1, in SMD water unless another continuum is named, on B3LYP-D4's structures, which a learned potential proposed, and with B3LYP-D4's vibrations. Any CCSD(T) is Psi4 1.11's DLPNO, with MP2's correction to the basis limit and ωB97M-V's solvation. The separate reactants are the cluster alone, and the etchant with its waters, each at 1 mol/L but for water, which is pure. Every method's barrier is along the path whose top is the lowest found by ωB97M-V, though it may start from a minimum beside that path, and every method's highest free energy is on that same path, which needn't be the lowest by the other methods. These calculations missed their check against measurements. ωB97M-V's barriers are 13 kJ/mol (17%) off on average for molecules in water, and order 49 of 53 clearly different pairs rightly, but its differences are about as far off as the measured ones are large. Against films' etch rates it's 27 kJ/mol (30%) off for Si, Ge and their compounds, and 44 (54%) too low for metals' oxides. It orders only 24 of 35 clear pairs of films rightly, and wrongly makes nitride faster than silica in dilute HF, and Ge slower than Si in H₂O₂."], "members": [{"member": "Ge(OH)₃–OGe(OH)₃", "note": "Associative.", "ωB97M-V": 28.6, "PBE0-D3(BJ)": 23.7, "r²SCAN-D4": 20.0, "LC-ωPBE-D3(BJ)": 37.1, "ωB97M-V in C-PCM": 24.4}, {"member": "Ge(OH)₂F–OGe(OH)₃", "note": "Associative.", "ωB97M-V": 32.9, "PBE0-D3(BJ)": 39.1, "r²SCAN-D4": 29.1, "LC-ωPBE-D3(BJ)": 36.0, "ωB97M-V in C-PCM": 42.0}, {"member": "Ge(OH)F₂–OGe(OH)₃", "note": "Associative.", "ωB97M-V": 39.0, "PBE0-D3(BJ)": 34.2, "r²SCAN-D4": 40.9, "LC-ωPBE-D3(BJ)": 38.2, "ωB97M-V in C-PCM": 36.9}, {"member": "GeF₃–OGe(OH)₃", "note": "Associative.", "ωB97M-V": 55.3, "PBE0-D3(BJ)": 44.9, "r²SCAN-D4": 51.1, "LC-ωPBE-D3(BJ)": 50.5, "ωB97M-V in C-PCM": 49.9}], "agreement": {"margin": 4.0, "all methods": {"on_each_member's_sign": {"agree": 4, "disagree": 0}, "on_each_pair's_order": {"agree": 3, "disagree": 1, "too_close_to_tell": 2}}, "PBE0-D3(BJ) against ωB97M-V": {"on_each_member's_sign": {"agree": 4, "disagree": 0}, "on_each_pair's_order": {"agree": 5, "disagree": 1}, "mean_difference": -3.47, "mean_absolute_difference_as_percent_of_the_mean_size": 16.9, "mean_absolute_difference_in_changes_between_members_as_percent_of_their_mean_size": 57.9}, "r²SCAN-D4 against ωB97M-V": {"on_each_member's_sign": {"agree": 4, "disagree": 0}, "on_each_pair's_order": {"agree": 6, "disagree": 0}, "mean_difference": -3.67, "mean_absolute_difference_as_percent_of_the_mean_size": 11.9, "mean_absolute_difference_in_changes_between_members_as_percent_of_their_mean_size": 37.0}, "LC-ωPBE-D3(BJ) against ωB97M-V": {"on_each_member's_sign": {"agree": 4, "disagree": 0}, "on_each_pair's_order": {"agree": 3, "disagree": 0, "too_close_to_tell": 3}, "mean_difference": 1.5, "mean_absolute_difference_as_percent_of_the_mean_size": 11.0, "mean_absolute_difference_in_changes_between_members_as_percent_of_their_mean_size": 50.8}, "ωB97M-V in C-PCM against ωB97M-V": {"on_each_member's_sign": {"agree": 4, "disagree": 0}, "on_each_pair's_order": {"agree": 5, "disagree": 1}, "mean_difference": -0.65, "mean_absolute_difference_as_percent_of_the_mean_size": 13.4, "mean_absolute_difference_in_changes_between_members_as_percent_of_their_mean_size": 52.9}}}, {"quantity": "the path's highest free energy above the separate reactants at 25 °C, in kJ/mol", "methods_and_checks": ["Each cluster is a free molecule, whose name gives the bond that breaks after a dash, or as atoms 1 and 2 of its SMILES, and one step's rate isn't a film's etch rate. The functionals' values are def2-TZVPD single points by PySCF 2.15.1, in SMD water unless another continuum is named, on B3LYP-D4's structures, which a learned potential proposed, and with B3LYP-D4's vibrations. Any CCSD(T) is Psi4 1.11's DLPNO, with MP2's correction to the basis limit and ωB97M-V's solvation. The separate reactants are the cluster alone, and the etchant with its waters, each at 1 mol/L but for water, which is pure. Every method's barrier is along the path whose top is the lowest found by ωB97M-V, though it may start from a minimum beside that path, and every method's highest free energy is on that same path, which needn't be the lowest by the other methods. These calculations missed their check against measurements. ωB97M-V's barriers are 13 kJ/mol (17%) off on average for molecules in water, and order 49 of 53 clearly different pairs rightly, but its differences are about as far off as the measured ones are large. Against films' etch rates it's 27 kJ/mol (30%) off for Si, Ge and their compounds, and 44 (54%) too low for metals' oxides. It orders only 24 of 35 clear pairs of films rightly, and wrongly makes nitride faster than silica in dilute HF, and Ge slower than Si in H₂O₂."], "members": [{"member": "Ge(OH)₃–OGe(OH)₃", "ωB97M-V": 28.6, "PBE0-D3(BJ)": 23.7, "r²SCAN-D4": 10.8, "LC-ωPBE-D3(BJ)": 37.1, "ωB97M-V in C-PCM": 16.2}, {"member": "Ge(OH)₂F–OGe(OH)₃", "ωB97M-V": 20.8, "PBE0-D3(BJ)": 23.9, "r²SCAN-D4": 0.2, "LC-ωPBE-D3(BJ)": 28.0, "ωB97M-V in C-PCM": 20.1}, {"member": "Ge(OH)F₂–OGe(OH)₃", "ωB97M-V": 18.7, "PBE0-D3(BJ)": 12.6, "r²SCAN-D4": 4.3, "LC-ωPBE-D3(BJ)": 24.6, "ωB97M-V in C-PCM": 13.6}, {"member": "GeF₃–OGe(OH)₃", "ωB97M-V": 22.6, "PBE0-D3(BJ)": 15.9, "r²SCAN-D4": 9.4, "LC-ωPBE-D3(BJ)": 25.7, "ωB97M-V in C-PCM": 9.4}], "agreement": {"margin": 4.0, "all methods": {"on_each_member's_sign": {"agree": 3, "disagree": 0, "too_close_to_tell": 1}, "on_each_pair's_order": {"agree": 0, "disagree": 3, "too_close_to_tell": 3}}, "PBE0-D3(BJ) against ωB97M-V": {"on_each_member's_sign": {"agree": 4, "disagree": 0}, "on_each_pair's_order": {"agree": 2, "disagree": 0, "too_close_to_tell": 4}, "mean_difference": -3.65, "mean_absolute_difference_as_percent_of_the_mean_size": 22.9, "mean_absolute_difference_in_changes_between_members_as_percent_of_their_mean_size": 97.1}, "r²SCAN-D4 against ωB97M-V": {"on_each_member's_sign": {"agree": 3, "disagree": 0, "too_close_to_tell": 1}, "on_each_pair's_order": {"agree": 2, "disagree": 0, "too_close_to_tell": 4}, "mean_difference": -16.5, "mean_absolute_difference_as_percent_of_the_mean_size": 72.8, "mean_absolute_difference_in_changes_between_members_as_percent_of_their_mean_size": 81.3}, "LC-ωPBE-D3(BJ) against ωB97M-V": {"on_each_member's_sign": {"agree": 4, "disagree": 0}, "on_each_pair's_order": {"agree": 3, "disagree": 0, "too_close_to_tell": 3}, "mean_difference": 6.17, "mean_absolute_difference_as_percent_of_the_mean_size": 27.2, "mean_absolute_difference_in_changes_between_members_as_percent_of_their_mean_size": 55.6}, "ωB97M-V in C-PCM against ωB97M-V": {"on_each_member's_sign": {"agree": 4, "disagree": 0}, "on_each_pair's_order": {"agree": 1, "disagree": 0, "too_close_to_tell": 5}, "mean_difference": -7.85, "mean_absolute_difference_as_percent_of_the_mean_size": 34.6, "mean_absolute_difference_in_changes_between_members_as_percent_of_their_mean_size": 142.2}}}]}